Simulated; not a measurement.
{"film": "amorphous In–Ga–Zn oxide (In:Ga:Zn = 2:3:1)", "defect": "a doubly ionised oxygen vacancy", "series": "Oxygen vacancies in whole cells of amorphous In–Ga–Zn oxides, from film to film", "method": "Plane-wave PAW DFT in our DFT code, at the one k-point (¼, ¼, ¼) and at the film's own fixed lattice. r²SCAN found the structures, with the middle of a smooth cutoff at 330 eV in the searches and then at 540 eV. HSE06, DD-PBE0 and HISS are single points at those structures, at 510 eV. DD-PBE0 has 1/ε∞ = 0.282 of exact exchange, by the film's calculated ε∞, and HISS is a double range-separated hybrid. An even number of electrons was relaxed without spin, and then tested for a lower magnetic state in r²SCAN, but not in the hybrids. \"HSE06, relaxed\" has each structure converged again in HSE06. The search alone was at the k-point (½, ½, ½). A site is named by the metals about its O in the perfect film. A vacancy's site is the O's place that is left over when all O are matched to those by the least movement. The vacancy was relaxed at every O, and again with each near O halfway into it. Further starts came from a learned potential, which relaxed nine hard shakes at every O, and annealed the 16 lowest sites for 16 ps at up to 900 K. The neutral vacancy was relaxed at every O and about the lowest ionised forms, with metals drawn together, but had no anneal of its own, which may raise the level. A neutral form counts only if it keeps its electrons, though one that gives them to the conduction band may lie lower. A minimum or a hop wasn't kept if its atoms that move over 0.5 Å (16 or more, for a neutral form) form a chain across the cell, and so join their own images. A glass can relax for good when it's disturbed. So at low or limiting minima the defect was undone and the film relaxed, and any gain of over 0.05 eV was added back there, and at each minimum that is nearer to that film than to the first. That test can miss a gain, so a low site may still owe some of its depth to one. It can also find a gain that a form hadn't taken, which puts that form too high. A vacancy's O was put back in its own place and in other holes, 24 of them for the lowest sites. Hops between those minima were then tried in rounds, the likeliest to carry the flow first, by nudged elastic bands, and each saddle was converged and relaxed down both sides. It gets the lesser of their gains, and lies no lower than either. A converged elastic band also joins its own ends, at its top, and a low one that failed to was run longer, with twice the images. A band can step over a narrow saddle or a gain, or pass through a minimum or a hop that spans the cell, and so may join its ends too low. A minimum's chain across the cell was counted from the first film. But once the search had ended, up to two refused minima of charge +2 were tested further, if they lay over 0.05 eV under the lowest and had no chain as counted from a film that had relaxed for good. Each was kept if it stayed that low after more tests for a gain, and also after allowing for its change against plain vacancies in a cell four times as large. A gain that those tests found was also added back at any kept minimum that is nearer to its film than to every earlier one. The long-range barrier is the top of the lowest way that was found from a site to its own periodic image, over the cell's lowest site, without the zero-point energy. The diffusivity D is that of one defect in equilibrium on the whole periodic network, as the mean of three axes. The search aims at the lowest way in any direction, so D is often that of one channel, which repeats from cell to cell. Rates are from harmonic transition-state theory with quantum modes and no thermal expansion, times Skodje and Truhlar's tunnelling factor for a parabolic barrier. A prefactor is one saddle's rate divided by exp(−barrier/kT), so it includes the zero-point energy, which the barrier leaves out. Every method's rate has r²SCAN's prefactor, in which any other mode within 15 cm⁻¹ of zero counts as 15. The modes are the whole cell's, at the search's settings. A site's share of the time includes its vibrations' free energy, and a rate from the lowest site counts only for that site's share. Only the sites and saddles that matter most were converged at 540 eV, and have their own hybrids and modes. The rest keep the search's energies, moved as those moved on average, though a hybrid can reorder them by a few tenths of an eV. A linear fit of ours, of the hybrids' energies to interatomic distances, then picked any further minima of charge +2 that a hybrid might put under the lowest, and up to three of those were converged too. One was passed over if it lay in another relaxed film, or if its own or a neighbour's undoing showed a gain in r²SCAN, or by that fit one of over half its depth in a hybrid. No value is the fit's. It also picked saddles to converge, where their assumed heights made a hybrid's way across seem too low or too high. A step's free energy is never taken as lower than that of either end. Where unconverged minima more than halved D in that way, the weightiest were converged too. A missed hop would make D too low, and a missed deeper site too high. A real film also has rarer and deeper sites than one cell, and other defects that trap, so fewer defects should move more slowly there. A formation energy has the Fermi level at the same method's conduction edge, with the atoms at rest, counts O from ½O₂ and H from ½H₂, and has Kumagai and Oba's correction for a charge's images, as the mean over the cell's converged structures at that charge. The level is the Fermi level at which the lowest forms that were found at the two charges tie, wherever they lie in the cell. It's counted from that edge, so one in the gap is negative. D is the vacancy's, as the net flow of O that it carries, and not a tracer's. D at the edge is for the Fermi level at the conduction edge, if the ionised vacancy freely becomes the cell's lowest neutral one, which is assumed not to move. That one's hops would raise it, and a lower neutral form would lower it. It leaves out the charge +1, and the change in vibrations between those two. In, Ga and Zn count as bonded to O within 2.65, 2.35 and 2.5 Å, and to H within 2.45, 2.2 and 2.25. A bond to O is broken or made if it passes that by 0.15 Å on both sides.", "film's_making": "The film is modelled by 8 cubic, periodic and stoichiometric cells of 174 atoms, with no surface and no hydrogen of their own. A learned potential cooled each from a melt, at 10 K/ps from 1,900 to 700 K, at no pressure. r²SCAN relaxed the cells to zero pressure, though a cube keeps a shear stress of about 1 GPa, and aged them: it put a vacancy (neutral, and +2) or a proton at each O, or a hydride beside each metal atom, relaxed, undid that and relaxed again, and kept any form that was over 0.04 eV lower with no O–O or metal–metal bond. A wider search can still find lower ones. A sputtered or ALD film isn't made so, and its structure may differ.", "known_errors": "An ionised vacancy's change fills much of so small a cell, so one cell's figures are rough. In six cells of different compositions, r²SCAN's search went on with more starts at every O, about 65% more hops and a longer anneal at 1,000 K. That found a lower way across in three, by 0.10 to 0.32 eV, and moved the barrier by 0.13 eV (root mean square; 9%) and D at 300 °C by 0.9 of a decade. In 12 cells the lowest site and the two weightiest saddles were converged again in a cell eight times as large, in r²SCAN at the lower cutoff and with no new search. The heights of 19 saddles moved by 0.27 eV (root mean square; 19% of the mean barrier), and by up to 0.8, while 5 didn't converge. None of those cells was of lowered density. A minimum that is nearer to several relaxed films than to the first takes the greatest of their gains, which may be too much. At the search's own sites every method takes r²SCAN's gain, which the lowest has in about a third of the cells. Some of a site's depth in a hybrid may be a gain of the film's that r²SCAN lacks. The remaining tests were of single hops in such films. At the full cutoff and with opposite finite differences, 12 hops' r²SCAN prefactors moved by 0.08 of a decade (root mean square; 20%), but the harmonic approximation itself wasn't tested. At the same structures, 31 r²SCAN barriers differed in VASP by 0.05 eV (root mean square; 6%). Against the RPA at the same structures, 36 barriers of defects with H were on average 12% lower in r²SCAN, and 7 to 8% in HSE06 and DD-PBE0, while HISS's scattered by 12%. For 24 of bare vacancies, the root mean square difference was 5% in HSE06 and DD-PBE0, 10% in r²SCAN and 14% in HISS.", "lab_check": "We found no measured barrier or rate that is known to be this defect's, so these values are unchecked. Models of films' anneals and transistors' drift that were built on like calculations have missed their tests against measurements.", "cell": {"name": "cell 2", "atoms": "In24 Ga36 Zn12 O102", "side_Å": 12.98, "film's_density_g/cm³": 5.81, "defects_per_cm³": "5e+20"}, "search": "748 relaxations and 630 tried hops gave 551 minima and 345 saddles that were kept. Of those, 5 sites and 12 tops were converged at 540 eV and kept, which in r²SCAN at 300 °C have 100% of the defect's time and 96% of the resistance. The main ones are given.", "lowest_sites": [{"site": "O 172 (Ga3)", "film's_change": {"furthest_move": "O by 0.62 Å", "move_over_0.5_Å": "1 O", "bonds_broken": "2 In–O"}, "over_the_lowest_eV": {"r²SCAN": 0.0, "HSE06": 0.01, "DD-PBE0": 0.03, "HISS": 0.11, "HSE06, relaxed": 0.01}, "share_of_the_defect's_time_in_r²SCAN": {"100 °C": "18%", "400 °C": "14%"}}, {"site": "O 172 (Ga3)", "film's_change": {"furthest_move": "O by 0.61 Å", "move_over_0.5_Å": "2 O and 1 Zn", "bonds_broken": "2 In–O and 1 Zn–O", "bonds_made": "1 Zn–O"}, "over_the_lowest_eV": {"r²SCAN": 0.0, "HSE06": 0.03, "DD-PBE0": 0.06, "HISS": 0.17, "HSE06, relaxed": 0.01}, "share_of_the_defect's_time_in_r²SCAN": {"100 °C": "48%", "400 °C": "34%"}, "notes": ["Converging it again in HSE06 moved an atom by 0.5 Å, to the same structure as another site, so the two count once in relaxed HSE06."]}, {"site": "O 172 (Ga3)", "film's_change": {"furthest_move": "In by 1.77 Å", "move_over_0.5_Å": "2 In, 3 Ga, 1 Zn and 4 O", "bonds_broken": "4 In–O, 3 Ga–O and 2 Zn–O", "bonds_made": "3 In–O, 4 Ga–O and 1 Zn–O"}, "over_the_lowest_eV": {"r²SCAN": 0.03, "HSE06": 0.0, "DD-PBE0": 0.0, "HISS": 0.0, "HSE06, relaxed": 0.0}, "share_of_the_defect's_time_in_r²SCAN": {"100 °C": "5%", "400 °C": "8%"}, "notes": ["Here or in a minimum beside it the film itself has relaxed for good, for which 0.41 eV, from the search, was added to every method's energy."]}, {"site": "O 172 (Ga3)", "film's_change": {"furthest_move": "In by 1.76 Å", "move_over_0.5_Å": "2 In, 3 Ga, 4 O and 1 Zn", "bonds_broken": "3 In–O, 3 Ga–O and 1 Zn–O", "bonds_made": "3 In–O, 4 Ga–O and 1 Zn–O"}, "over_the_lowest_eV": {"r²SCAN": 0.04, "HSE06": 0.07, "DD-PBE0": 0.08, "HISS": 0.14, "HSE06, relaxed": 0.0}, "share_of_the_defect's_time_in_r²SCAN": {"100 °C": "28%", "400 °C": "40%"}, "notes": ["Converging it again in HSE06 moved an atom by 0.6 Å, to the same structure as another site, so the two count once in relaxed HSE06.", "Here or in a minimum beside it the film itself has relaxed for good, for which 0.41 eV, from the search, was added to every method's energy."]}], "lowest_way_across_in_r²SCAN": {"steps": 17, "sites": "O 93 (InGa2), O 159 (Ga3), O 172 (Ga3), O 101 (InGa), O 97 (InGa2), O 89 (InGaZn), O 93 (InGa2)"}, "limiting_steps": [{"step": "O moves into the vacancy", "top": "a saddle", "sites": ["InGaZn", "InGa2"], "O_moves_Å": 2.18, "film's_change": {"furthest_move": "O by 2.25 Å", "move_over_0.5_Å": "5 O, 2 In, 2 Zn and 1 Ga", "bonds_broken": "5 In–O, 4 Ga–O and 2 Zn–O", "bonds_made": "3 In–O, 1 Ga–O and 2 Zn–O"}, "moving_O's_metals": "Ga at 1.79 Å (4 O), Zn at 1.86 Å (4 O)", "atoms_within_3.5_Å_of_the_moving_O_xyz": "O 0.00 0.00 0.00; Ga -1.12 1.15 0.80; Zn 1.65 -0.28 0.82; O -2.47 0.57 -0.49; O -0.32 -1.14 -2.41; Ga -1.92 -0.64 -1.82; O 1.65 2.15 0.69; O -0.74 0.93 2.61; O 2.82 0.06 -0.74; Ga 2.16 1.70 -1.13; O 2.19 -1.02 2.46", "imaginary_wavenumber_cm⁻¹": 94, "over_the_lowest_site_eV": {"r²SCAN": 1.77, "HSE06": 1.86, "DD-PBE0": 1.89, "HISS": 2.1, "HSE06, relaxed": 1.87}, "prefactor_from_r²SCAN's_lowest_site_THz": {"100 °C": 15.0, "200 °C": 15.0, "300 °C": 15.0, "400 °C": 15.0}, "share_of_the_network's_resistance_in_r²SCAN": {"100 °C": "79%", "400 °C": "41%"}, "sets_the_barrier_in": ["r²SCAN"]}, {"step": "O moves into the vacancy", "top": "a saddle", "sites": ["InGaZn", "InGa2"], "O_moves_Å": 2.22, "film's_change": {"furthest_move": "O by 2.23 Å", "move_over_0.5_Å": "6 O, 2 In, 2 Zn and 1 Ga", "bonds_broken": "3 In–O, 2 Ga–O and 2 Zn–O", "bonds_made": "3 In–O, 1 Ga–O and 2 Zn–O"}, "moving_O's_metals": "Ga at 1.83 Å (4 O), Zn at 1.94 Å (4 O), Ga at 2.27 Å (5 O)", "atoms_within_3.5_Å_of_the_moving_O_xyz": "O 0.00 0.00 0.00; Ga -1.13 1.00 1.04; Zn 1.58 -0.51 1.00; Ga -1.63 -0.81 -1.34; O -2.48 0.40 -0.16; Ga 2.12 1.29 -0.96; O -0.22 -1.55 -2.15; O 1.80 1.78 0.91; O 2.77 -0.35 -0.56; O -0.66 0.56 2.77; O 1.46 1.09 -2.72; Ga 0.80 -0.52 -3.28; O -1.89 2.69 1.10", "over_the_lowest_site_eV": {"r²SCAN": 1.9, "HSE06": 1.94, "DD-PBE0": 1.97, "HISS": 2.16, "HSE06, relaxed": 1.95}, "share_of_the_network's_resistance_in_r²SCAN": {"100 °C": "11%", "400 °C": "24%"}}, {"step": "O moves into the vacancy", "top": "a saddle", "sites": ["InGa2", "InGaZn"], "O_moves_Å": 2.23, "film's_change": {"furthest_move": "O by 2.25 Å", "move_over_0.5_Å": "5 O, 2 In, 1 Ga and 1 Zn", "bonds_broken": "3 In–O, 1 Ga–O and 1 Zn–O", "bonds_made": "3 In–O, 2 Ga–O and 1 Zn–O"}, "moving_O's_metals": "Ga at 1.80 Å (4 O), Zn at 1.87 Å (4 O)", "atoms_within_3.5_Å_of_the_moving_O_xyz": "O 0.00 0.00 0.00; Ga -1.14 1.12 0.83; Zn 1.63 -0.34 0.85; O -2.48 0.52 -0.44; Ga -1.90 -0.70 -1.75; O -0.33 -1.27 -2.35; O 1.72 2.04 0.70; O -0.75 0.84 2.63; Ga 2.16 1.55 -1.13; O 2.81 -0.08 -0.71; O 2.15 -1.13 2.49; O 1.43 1.36 -2.87", "imaginary_wavenumber_cm⁻¹": 104, "over_the_lowest_site_eV": {"r²SCAN": 1.87, "HSE06": 1.94, "HISS": 2.21, "HSE06, relaxed": 1.95}, "prefactor_from_r²SCAN's_lowest_site_THz": {"100 °C": 27.0, "200 °C": 27.0, "300 °C": 28.0, "400 °C": 28.0}, "share_of_the_network's_resistance_in_r²SCAN": {"100 °C": "7%", "400 °C": "15%"}}, {"step": "the film rearranges about the defect", "top": "a saddle", "sites": ["InGa2", "InGaZn"], "O_moves_Å": 1.38, "film's_change": {"furthest_move": "O by 1.38 Å", "move_over_0.5_Å": "2 O and 3 Ga", "bonds_broken": "1 In–O, 2 Ga–O and 1 Zn–O", "bonds_made": "1 In–O and 2 Ga–O"}, "moving_O's_metals": "Ga at 1.81 Å (4 O), In at 2.15 Å (5 O)", "imaginary_wavenumber_cm⁻¹": 118, "over_the_lowest_site_eV": {"r²SCAN": 1.67}, "prefactor_from_r²SCAN's_lowest_site_THz": {"100 °C": 55.0, "200 °C": 41.0, "300 °C": 35.0, "400 °C": 31.0}, "share_of_the_network's_resistance_in_r²SCAN": {"100 °C": "0%", "400 °C": "1%"}, "sets_the_barrier_in": ["HSE06", "DD-PBE0", "HISS", "HSE06, relaxed"]}], "long-range_barrier_eV": {"r²SCAN": 1.77}, "its_range_across_methods": {"eV": 0.59, "percent_of_their_mean": 30}, "that_barrier_plus_the_lowest_site's_formation_energy_eV": {"r²SCAN": 3.43, "HSE06": 3.64, "DD-PBE0": 4.59, "HISS": 4.89, "HSE06, relaxed": 3.7}, "plainly_relaxed_vacancies_over_the_lowest_site_in_r²SCAN_eV": {"least": 0.0, "median": 2.05}, "level_(+2/0)_between_the_lowest_forms,_from_the_conduction_edge_eV": {"r²SCAN": 0.48, "HSE06": 0.25, "DD-PBE0": -0.16, "HISS": -0.02, "HSE06, relaxed": 0.22}, "diffusivity": {"100 °C": {"log10_of_D_in_cm²/s": {"r²SCAN": -25.7, "HSE06": -26.6, "DD-PBE0": -27.3, "HISS": -31.7, "HSE06, relaxed": -26.4}, "range_in_decades": 6.0, "log10_of_D_at_the_edge": {"r²SCAN": -25.7, "HSE06": -26.6, "DD-PBE0": -31.1, "HISS": -32.2, "HSE06, relaxed": -26.4}}, "200 °C": {"log10_of_D_in_cm²/s": {"r²SCAN": -20.6, "HSE06": -21.3, "DD-PBE0": -21.8, "HISS": -25.1, "HSE06, relaxed": -21.0}, "range_in_decades": 4.5, "log10_of_D_at_the_edge": {"r²SCAN": -20.6, "HSE06": -21.3, "DD-PBE0": -24.7, "HISS": -25.5, "HSE06, relaxed": -21.0}}, "300 °C": {"log10_of_D_in_cm²/s": {"r²SCAN": -17.2, "HSE06": -17.9, "DD-PBE0": -18.3, "HISS": -20.8, "HSE06, relaxed": -17.5}, "range_in_decades": 3.6, "log10_of_D_at_the_edge": {"r²SCAN": -17.2, "HSE06": -17.9, "HSE06, relaxed": -17.5}}, "400 °C": {"log10_of_D_in_cm²/s": {"r²SCAN": -14.9, "HSE06": -15.5, "DD-PBE0": -15.8, "HISS": -17.9, "HSE06, relaxed": -15.1}, "range_in_decades": 3.0, "log10_of_D_at_the_edge": {"r²SCAN": -14.9, "HSE06": -15.5, "DD-PBE0": -17.5, "HISS": -18.2, "HSE06, relaxed": -15.1}}}, "Arrhenius_fit_of_D": {"activation_energy_eV": {"r²SCAN": 1.79}, "log10_of_D0_in_cm²/s": {"r²SCAN": -1.5, "HSE06": -1.6, "DD-PBE0": -1.5, "HISS": -0.7, "HSE06, relaxed": -1.0}}, "notes": ["The defect was undone at 59 minima of charge +2, and gains of up to 0.42 eV were added back at 77 of all 551. Without that, r²SCAN's barrier in the search would be 2.15 eV and not 1.76.", "At 1 of these sites and saddles the modes failed, or didn't suit a minimum or a saddle, so the others' stand in."], "run_times": ["rough r²SCAN relaxations of a search, in our DFT code, 164 runs (174 atoms): 52 to 1,729 s each on 4 vCPUs (AMD EPYC, Intel Xeon).", "rough r²SCAN searches for saddles, from guesses or nudged elastic bands, with their descents, in our DFT code, 544 runs (173 atoms): 106 to 4,678 s each on 4 vCPUs (AMD EPYC, Intel Xeon).", "rough r²SCAN relaxations of a search, in our DFT code, 34 runs (174 atoms): 62 to 947 s each on 8 vCPUs (AMD EPYC, Intel Xeon).", "r²SCAN relaxation and single point, in our DFT code, 5 runs (173 atoms): 312 to 639 s each on 8 vCPUs (Intel Xeon).", "single points in HSE06, DD-PBE0, HISS, with the search for lower states, in our DFT code, 13 runs (173 atoms): 40 to 70 s each on one H100.", "HSE06 relaxation and single point, in our DFT code, 2 runs (173 atoms): 551 to 672 s each on 16 vCPUs (Intel Xeon).", "the whole cell's rough r²SCAN force constants, by finite differences, in our DFT code, 11 runs (173 atoms): 8,638 to 16,013 s each on 4 vCPUs (AMD EPYC, Intel Xeon).", "HSE06 relaxation and single point, in our DFT code, 3 runs (173 atoms): 26 to 39 s each on one H100.", "the whole cell's rough r²SCAN force constants, by finite differences, in our DFT code, 6 runs (173 atoms): 134 to 189 s each on one H100.", "single points in HSE06, DD-PBE0, HISS, with the search for lower states, in our DFT code, 4 runs (173 atoms): 866 to 1,216 s each on 16 vCPUs (AMD EPYC, Intel Xeon).", "r²SCAN saddle search and single point, in our DFT code, 12 runs (173 atoms): 201 to 818 s each on 8 vCPUs (AMD EPYC, Intel Xeon).", "HSE06 saddle search and single point, in our DFT code, 7 runs (173 atoms): 30 to 59 s each on one H100.", "HSE06 saddle search and single point, in our DFT code, 5 runs (173 atoms): 808 to 1,857 s each on 16 vCPUs (AMD EPYC, Intel Xeon).", "the molecule O₂ in each method, in our DFT code (2 atoms): 42 s on one H200."]}